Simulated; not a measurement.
{"material": "amorphous Si₆₇La₃₃ oxynitride with 20% N", "family": "silicate, aluminate and oxynitride glasses", "design": {"Al": 0, "Mg": 0, "Sr": 0, "La": 33, "Y": 0, "Sc": 0, "Ta": 0, "Ti": 0, "nitrogen": 20}, "nominal_atomic_percent": {"Si": 25.11, "La": 12.37, "O": 50.02, "N": 12.5}, "method": "One small cell of this glass, which a learned potential quenched from the melt. r²SCAN in the DFT code relaxed the atoms without spin, in a cell whose volume the potential had set, and HSE06 was run on the result. A gap lies between a cell's highest filled and lowest empty levels at Γ, so tail and defect states count. The formation energy is from the elements' crystals and O₂ and N₂ molecules, with no correction. The quench is many orders of magnitude faster than any real melt's, and the glass has no hydrogen or pores, so a deposited film may be denser or lighter. This composition may crystallise, unmix or lose nitrogen when it is really melted.", "check_against_measurements": "None of these values has been checked against measurements.", "atoms_in_the_cell": {"La": 10, "N": 10, "O": 40, "Si": 20}, "shows_crystalline_order": false, "formation_energy_ev_per_atom": -2.79, "r2scan_gap_ev": 3.651, "hse06_gap_ev": 4.681, "relaxation": {"converged": true, "steps": 7, "energy_change_ev": -0.115, "largest_force_left_ev_per_angstrom": 0.047}, "structure_from_the_learned_potential": {"cubic_cell_side_angstrom": 10.419, "positions_angstrom": {"La": [[3.516, 8.681, 2.358], [7.855, 6.589, 2.864], [8.163, 0.477, 7.991], [4.904, 1.566, 5.227], [7.286, 3.33, 0.122], [3.45, 4.829, 3.711], [8.997, 2.176, 3.805], [4.533, 5.002, 7.899], [8.167, 6.515, 8.655], [3.402, 8.988, 7.054]], "N": [[0.991, 3.306, 0.163], [6.79, 7.751, 4.764], [10.128, 6.875, 3.685], [5.331, 0.1, 1.331], [3.656, 7.065, 0.533], [2.775, 0.552, 2.297], [4.25, 10.255, 8.987], [9.367, 9.325, 9.669], [10.374, 1.31, 1.985], [3.798, 2.186, 0.107]], "O": [[7.869, 9.592, 1.723], [0.237, 4.947, 5.632], [1.002, 2.604, 6.752], [9.013, 4.471, 3.499], [1.636, 8.556, 10.335], [4.933, 5.692, 5.545], [5.36, 5.903, 2.326], [2.444, 7.25, 3.798], [8.998, 3.164, 6.532], [6.134, 6.986, 7.42], [6.793, 2.855, 5.46], [1.014, 9.315, 7.954], [2.761, 0.636, 6.176], [8.043, 7.297, 0.568], [10.418, 4.647, 8.222], [9.089, 4.839, 10.34], [1.036, 8.424, 5.623], [2.882, 7.075, 8.352], [3.425, 4.519, 1.225], [0.969, 1.37, 4.357], [9.095, 1.96, 9.928], [7.026, 4.058, 8.008], [6.75, 0.045, 3.834], [9.521, 10.212, 6.368], [6.425, 10.153, 6.373], [0.976, 0.678, 9.905], [5.629, 5.145, 10.18], [0.987, 9.339, 3.165], [7.559, 5.415, 5.863], [2.863, 4.32, 9.107], [1.062, 6.07, 10.144], [9.424, 7.671, 7.241], [4.7, 2.372, 2.842], [1.256, 4.522, 3.31], [7.423, 1.811, 2.046], [3.013, 3.001, 5.157], [6.149, 1.324, 9.504], [4.586, 9.379, 4.726], [4.487, 2.455, 7.708], [6.806, 9.22, 9.748]], "Si": [[6.304, 6.553, 5.846], [6.213, 9.307, 4.981], [4.419, 1.553, 9.018], [4.067, 1.425, 1.688], [0.23, 4.683, 9.885], [0.041, 3.887, 6.811], [8.165, 8.876, 0.28], [4.59, 5.72, 0.892], [10.351, 8.875, 6.752], [0.0, 5.227, 3.995], [1.2, 0.569, 2.85], [0.961, 7.924, 4.047], [7.499, 3.883, 6.468], [2.337, 7.103, 9.891], [0.105, 1.788, 0.349], [0.606, 9.558, 9.552], [6.81, 0.331, 2.21], [1.925, 1.881, 5.621], [2.71, 3.532, 0.068], [5.553, 10.206, 10.041]]}}, "structure_relaxed_by_dft": {"cubic_cell_side_angstrom": 10.419, "positions_angstrom": {"La": [[3.507, 8.69, 2.362], [7.855, 6.576, 2.896], [8.127, 0.446, 7.985], [4.872, 1.562, 5.173], [7.291, 3.332, 0.108], [3.439, 4.828, 3.678], [9.02, 2.156, 3.837], [4.522, 5.007, 7.893], [8.186, 6.509, 8.638], [3.38, 8.975, 7.063]], "N": [[0.995, 3.288, 0.163], [6.758, 7.754, 4.729], [10.129, 6.878, 3.705], [5.335, 0.127, 1.348], [3.658, 7.046, 0.558], [2.795, 0.582, 2.333], [4.243, 10.266, 8.999], [9.353, 9.288, 9.664], [10.395, 1.308, 2.0], [3.771, 2.178, 0.1]], "O": [[7.868, 9.596, 1.729], [0.328, 4.95, 5.614], [0.993, 2.594, 6.784], [9.044, 4.453, 3.52], [1.63, 8.537, 10.351], [4.89, 5.738, 5.534], [5.416, 5.872, 2.289], [2.445, 7.23, 3.812], [9.017, 3.227, 6.451], [6.158, 6.974, 7.408], [6.778, 2.839, 5.486], [0.99, 9.293, 7.967], [2.77, 0.643, 6.193], [7.999, 7.294, 0.592], [10.4, 4.644, 8.227], [9.094, 4.832, 10.367], [1.044, 8.438, 5.629], [2.892, 7.084, 8.366], [3.424, 4.504, 1.225], [0.953, 1.345, 4.396], [9.096, 1.947, 9.957], [7.072, 4.096, 7.987], [6.763, 0.055, 3.843], [9.518, 10.21, 6.373], [6.439, 10.134, 6.375], [0.969, 0.639, 9.939], [5.605, 5.119, 10.141], [1.025, 9.336, 3.175], [7.514, 5.407, 5.777], [2.848, 4.327, 9.1], [1.057, 6.054, 10.147], [9.389, 7.669, 7.187], [4.707, 2.426, 2.815], [1.267, 4.538, 3.251], [7.446, 1.821, 2.068], [2.985, 2.987, 5.14], [6.137, 1.355, 9.504], [4.583, 9.423, 4.734], [4.485, 2.476, 7.709], [6.8, 9.244, 9.758]], "Si": [[6.281, 6.558, 5.829], [6.204, 9.309, 4.981], [4.417, 1.569, 9.007], [4.072, 1.448, 1.692], [0.232, 4.67, 9.893], [0.06, 3.908, 6.8], [8.152, 8.864, 0.295], [4.602, 5.697, 0.883], [10.345, 8.869, 6.745], [0.034, 5.232, 3.978], [1.219, 0.576, 2.879], [0.976, 7.915, 4.056], [7.504, 3.9, 6.437], [2.341, 7.088, 9.909], [0.11, 1.772, 0.359], [0.601, 9.528, 9.566], [6.827, 0.34, 2.224], [1.911, 1.881, 5.65], [2.712, 3.54, 0.059], [5.55, 10.235, 10.053]]}}, "run_times": ["a learned potential's quench at 7 K/ps in LAMMPS, 4 melts to a run, 4 runs (398 to 400 atoms): 3,333 to 3,548 s each on 4 vCPUs (AMD EPYC).", "a learned potential's quench of 6 small cells in LAMMPS (80 atoms): 241 s on 4 vCPUs (AMD EPYC).", "r²SCAN relaxation, 6 runs (80 atoms): 29 to 92 s each on 16 vCPUs (AMD EPYC, Intel Xeon).", "r²SCAN single point, 6 runs (80 atoms): 7 to 10 s each on 16 vCPUs (AMD EPYC).", "HSE06 single point, 6 runs (80 atoms): 14 to 22 s each on 16 vCPUs (AMD EPYC)."]}